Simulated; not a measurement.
{"series": "Adsorption of NHx on amorphous Si₃N₄ with 4.3 NH₂ and 4.3 NH per nm²", "what_changes": "the number of H", "about": "These values are gathered from the members' own records, and the series may have further members that aren't given here. A pair of members is compared in the methods that have both. The methods disagree on it if two put it in opposite orders, each by more than any stated margin, and it's otherwise too close to tell if one is within that margin. Signs are counted likewise. A percentage is null where the mean size is within the margin. Agreement between methods doesn't show that they're right.", "quantities": [{"quantity": "adsorption energy, in eV", "methods_and_checks": ["Plane-wave PAW DFT, with one adsorbate in a periodic slab's cell. A learned potential proposed the poses, r²SCAN+rVV10 relaxed the best, and the other functionals took its lowest structure, which they relaxed again on metals and left as it was elsewhere, so another form may be lower in them. Each value is for the lowest structure found in which the adsorbate stays whole, counted from the clean slab and the free adsorbate, and is negative for binding. A member that reacted in every start, or in effect in its lowest structure, is missing. Reactions weren't searched for and no barrier was calculated, so a member with no remark on a lower product may be only metastable too. Members can also differ in their cell, as each one's coverage shows, and unlike surfaces in their slab's thickness and in how fully they're ended."], "members": [{"member": "N", "note": "0.9 per nm²; N bonded to the surface's N at 1.35 Å, with 1 Si–N bond of the slab opened, reaching below the outermost atoms; counted from a metastable form of the clean slab; its class is unchecked against measurements", "r²SCAN+rVV10": -3.01, "rev-vdW-DF2": -3.36, "RPBE-D3": -3.16, "HSE06-D3": -3.12, "ωB97M-V": -2.94}, {"member": "NH2", "note": "0.9 per nm²; N bonded to the surface's Si at 1.74 Å, hydrogen-bonded, with 1 Si–N bond of the slab opened, reaching below the outermost atoms; counted from a metastable form of the clean slab; its class is unchecked against measurements", "r²SCAN+rVV10": -1.8, "rev-vdW-DF2": -1.86, "RPBE-D3": -1.75, "HSE06-D3": -1.55, "ωB97M-V": -1.55}, {"member": "NH3", "note": "0.9 per nm²; N bonded to the surface's Si at 2.05 Å, hydrogen-bonded; counted from a metastable form of the clean slab; its class is unchecked against measurements", "r²SCAN+rVV10": -0.61, "rev-vdW-DF2": -0.54, "RPBE-D3": -0.53, "HSE06-D3": -0.57, "ωB97M-V": -0.54}], "agreement": {"margin": 0.05, "all methods": {"on_each_member's_sign": {"agree": 3, "disagree": 0}, "on_each_pair's_order": {"agree": 3, "disagree": 0}}, "rev-vdW-DF2 against r²SCAN+rVV10": {"on_each_member's_sign": {"agree": 3, "disagree": 0}, "on_each_pair's_order": {"agree": 3, "disagree": 0}, "mean_difference": -0.113, "mean_absolute_difference_as_percent_of_the_mean_size": 8.9, "mean_absolute_difference_in_changes_between_members_as_percent_of_their_mean_size": 17.5}, "RPBE-D3 against r²SCAN+rVV10": {"on_each_member's_sign": {"agree": 3, "disagree": 0}, "on_each_pair's_order": {"agree": 3, "disagree": 0}, "mean_difference": -0.00667, "mean_absolute_difference_as_percent_of_the_mean_size": 5.2, "mean_absolute_difference_in_changes_between_members_as_percent_of_their_mean_size": 9.6}, "HSE06-D3 against r²SCAN+rVV10": {"on_each_member's_sign": {"agree": 3, "disagree": 0}, "on_each_pair's_order": {"agree": 3, "disagree": 0}, "mean_difference": 0.06, "mean_absolute_difference_as_percent_of_the_mean_size": 7.4, "mean_absolute_difference_in_changes_between_members_as_percent_of_their_mean_size": 15.0}, "ωB97M-V against r²SCAN+rVV10": {"on_each_member's_sign": {"agree": 3, "disagree": 0}, "on_each_pair's_order": {"agree": 3, "disagree": 0}, "mean_difference": 0.13, "mean_absolute_difference_as_percent_of_the_mean_size": 7.2, "mean_absolute_difference_in_changes_between_members_as_percent_of_their_mean_size": 7.5}}}]}